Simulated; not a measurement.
{"subject": "Segregation of Ru to the Σ3 (111)[1-10] symmetric tilt boundary of Ir (fcc)", "series": ["Guests at the Σ3 (111)[1-10] symmetric tilt boundary of Ir (fcc), in which the guest changes", "Ru at the grain boundaries of Ir (fcc), in which the boundary changes", "Ru at the Σ3 (111)[1-10] symmetric tilt boundary of fcc metals, in which the host changes"], "method": "Plane-wave PAW r²SCAN, at a cutoff of 570 eV, with no spin–orbit coupling, zero-point energy or entropy. The periodic cell has 144 sites and one guest for every 0.77 nm² of the boundary, 9.4 Å from its images. Its size is fixed, and its second boundary, whose atoms are held, is 13.3 Å away. The learned potential PET-MAD proposed forms at the boundary from 15 starts. r²SCAN relaxed 2 of those forms, mostly the likeliest to be lowest. The perfect crystal, in a cell of 108 sites, was searched likewise. The starts had the guest both on sites and in holes, and an atom that it replaces goes to the perfect crystal. A guest beside a vacancy wasn't tried, and a large one may lie lower there. Relaxations ran to 0.015 eV/Å, looser than the program's default, on 6 k-points with a Gaussian smearing of 0.25 eV. Each energy is a single point on 30 k-points, at a smearing of 0.15 eV, with a search for lower electronic states, extrapolated to no smearing. In those the program solves a few k-points and interpolates to the rest, which isn't its default, and the search's trials take a coarser mesh. The other cells' meshes are about as dense. The other methods are such single points on r²SCAN's lowest structures, scaled to their own volume of Ir: PBEsol (360 eV, lengths × 0.9959) and RPBE (360 eV, lengths × 1.011). Neighbours are an element's atoms up to 1.25 times as far as its nearest. A segregation energy is a form's energy less that of the guest's lowest form in the perfect crystal, so a negative one means that the boundary binds it. Whether the guest would dissolve or precipitate isn't tested.", "known_errors": "In our tests on 14 cases in metals, twice the area moved the lowest segregation energy by 0.04 eV on average (6% of the mean size, and at most 0.20 eV), and the change in the work of separation by 0.05 eV on average (5% of the mean size, and at most 0.39 eV). Harder searches on other potentials found a form over 0.05 eV lower, in the bulk or at the boundary, in none of 40 random cases, and on the faces in 1 of 40.", "lab_check": "This sort missed its lab check, of segregation energies in metals. Differences between guests' enthalpies in one metal were off by 0.43 eV, or 139% of their measured size. The median of three of our higher-energy boundaries stood for a polycrystal. Ours is the lowest site's energy at 0 K, while a measurement is made hot, and averages over many sites.", "clean_boundary": {"method": "r²SCAN", "crystal": "fcc", "sigma": 3, "disorientation_deg": 60.0, "excess_volume_A": 0.0, "work_of_separation_J_m2": 4.87, "roomiest_hole_radius_A": 1.93, "roomiest_hole_radius_in_the_bulk_A": 1.92, "repeat_in_coincidence_cells": 1, "found_by": "A search of 3,887 trials on interatomic potentials, ranked by the learned PET-MAD, varied the grains' slide, the boundary's number of atoms and its repeat, at the crystal's composition. r²SCAN relaxed the lowest candidates, and this is the lowest of those that ended soundly, or the simplest that ties with it."}, "in_the_perfect_crystal": [{"form": "in place of Ir", "r²SCAN": {"site_without_the_guest": {"neighbours": "12 Ir at a mean 2.72 Å", "Voronoi_volume_A3": 14.2}, "guest_to_neighbours_A": {"Ir": [2.71, 2.71, 2.71, 2.71, 2.71, 2.71, 2.71, 2.71, 2.71, 2.71, 2.71, 2.71]}, "guest_Voronoi_volume_A3": 14.0, "largest_move_of_the_host_A": 0.01, "guest_Bader_charge_e": 0.38}}], "at_the_boundary": [{"form": "in place of Ir, on the plane", "such_places_per_nm2": 15.62, "r²SCAN": {"site_without_the_guest": {"neighbours": "12 Ir at a mean 2.73 Å", "Voronoi_volume_A3": 14.3}, "guest_to_neighbours_A": {"Ir": [2.71, 2.71, 2.71, 2.71, 2.71, 2.71, 2.71, 2.71, 2.71, 2.71, 2.71, 2.71]}, "guest_Voronoi_volume_A3": 14.1, "largest_move_of_the_host_A": 0.02, "guest_Bader_charge_e": 0.36, "segregation_energy_eV": -0.04}}, {"form": "in place of Ir, 2.2 Å from the plane", "such_places_per_nm2": 31.24, "r²SCAN": {"site_without_the_guest": {"neighbours": "12 Ir at a mean 2.72 Å", "Voronoi_volume_A3": 14.2}, "guest_to_neighbours_A": {"Ir": [2.7, 2.7, 2.7, 2.71, 2.71, 2.71, 2.71, 2.71, 2.71, 2.71, 2.71, 2.71]}, "guest_Voronoi_volume_A3": 14.0, "largest_move_of_the_host_A": 0.02, "guest_Bader_charge_e": 0.39, "segregation_energy_eV": -0.03}}], "lowest_form": {"segregation_energy_eV": {"r²SCAN": -0.04, "PBEsol": -0.04, "RPBE": -0.03}, "agreement": "In r²SCAN, PBEsol and RPBE the value is within 0.05 eV of zero."}, "cohesion": {"method": "The cell is parted at the weakest cut that was found for the clean boundary (others may be as weak) by 13 Å of vacuum, with a dipole correction, and relaxed. The change in the work of separation is the guest's energy on the faces less that in its lowest form at the boundary (Rice and Wang's measure), so a positive one strengthens it and a negative one embrittles it. This is ideal brittle parting, with no plasticity, and it matters only as far as the guest gathers there. r²SCAN relaxed 2 of the potential's forms on the faces.", "lab_check": "This sort passed its lab check, of the sign of a guest's effect on cohesion in metals. Most of those measurements are loose, and the size of the change is unchecked.", "with_the_guest_in_its_lowest_form_on_or_just_under_either_face": {"form": "in place of Ir, 2.2 Å beneath the outermost plane of a face", "r²SCAN": {"site_without_the_guest": {"neighbours": "12 Ir at a mean 2.70 Å", "Voronoi_volume_A3": 14.0}, "guest_to_neighbours_A": {"Ir": [2.66, 2.66, 2.66, 2.71, 2.71, 2.71, 2.71, 2.71, 2.71, 2.71, 2.71, 2.71]}, "guest_Voronoi_volume_A3": 13.8, "largest_move_of_the_host_A": 0.02, "guest_Bader_charge_e": 0.44, "change_in_work_function_eV": -0.02, "segregation_energy_eV": -0.1}, "change_in_work_of_separation_eV_per_guest": {"r²SCAN": -0.07, "PBEsol": -0.05, "RPBE": -0.05}, "at_this_coverage": {"r²SCAN": {"J_m2": -0.01, "percent_of_the_clean_work": -0.3}}, "agreement": "In r²SCAN it lowers the work of separation of the boundary. In PBEsol and RPBE the value is within 0.05 eV of zero. They span 0.02 eV, or 29% of the largest."}, "with_the_guest_left_where_that_cut_finds_it": {"form": "in place of Ir, in the outermost plane of a face", "r²SCAN": {"site_without_the_guest": {"neighbours": "9 Ir at a mean 2.70 Å"}, "guest_to_neighbours_A": {"Ir": [2.64, 2.64, 2.64, 2.72, 2.72, 2.72, 2.72, 2.72, 2.72]}, "largest_move_of_the_host_A": 0.02, "guest_Bader_charge_e": 0.32, "change_in_work_function_eV": -0.03, "segregation_energy_eV": 0.28}, "change_in_work_of_separation_eV_per_guest": {"r²SCAN": 0.32, "PBEsol": 0.33, "RPBE": 0.31}, "at_this_coverage": {"r²SCAN": {"J_m2": 0.07, "percent_of_the_clean_work": 1.4}}, "agreement": "The methods agree on the sign. In r²SCAN, PBEsol and RPBE it raises the work of this parting, which isn't the easiest. They span 0.02 eV, or 6% of the largest."}}, "structure": {"about": "The lowest form at the boundary, relaxed in r²SCAN, in Å, from the guest outwards. The boundary is normal to z.", "cell": [[8.156, -4.709, 0.0], [8.156, 4.709, 0.0], [0.0, 0.0, 26.646]], "atoms": "Ru 0.00 0.00 0.00; Ir 1.35 0.78 -2.21; Ir 0.00 -1.56 -2.21; Ir 1.35 0.78 2.21; Ir 0.00 -1.56 2.21; Ir -1.35 0.78 2.21; Ir -1.35 0.78 -2.21; Ir -1.36 2.35 0.00; Ir 1.36 2.35 0.00; Ir -2.71 0.00 0.00; Ir 2.71 0.00 0.00; Ir -1.35 -2.35 0.00; Ir 1.36 -2.35 0.00; Ir 2.72 -1.57 -2.23; Ir 0.00 3.14 2.23; Ir 2.72 -1.57 2.23; Ir -2.72 -1.57 2.23; Ir 0.00 3.14 -2.23; Ir -2.72 -1.57 -2.23; Ir 1.36 -0.78 -4.43; Ir 0.00 1.57 -4.43; Ir -1.36 -0.78 -4.43; Ir 1.36 -0.78 4.43; Ir 0.00 1.57 4.43; Ir -1.36 -0.78 4.43; Ir 0.00 4.71 0.00; Ir -4.08 -2.35 0.00; Ir 4.08 -2.35 0.00; Ir 4.08 0.79 -2.23; Ir 1.36 -3.92 -2.23; Ir 2.72 3.14 -2.23; Ir 2.72 3.14 2.23; Ir 4.08 0.78 2.23; Ir -1.36 -3.92 -2.23; Ir -2.72 3.14 2.23; Ir -4.08 0.78 2.23; Ir -1.36 -3.92 2.23; Ir 1.36 -3.92 2.23; Ir -4.08 0.79 -2.23; Ir -2.72 3.14 -2.23; Ir -5.44 0.00 0.00; Ir 5.44 0.00 0.00; Ir 2.72 1.57 -4.44; Ir 0.00 -3.14 -4.44; Ir -2.72 1.57 -4.44; Ir 2.72 1.57 4.44; Ir 0.00 -3.14 4.44; Ir -2.72 1.57 4.44; Ir 4.08 -0.78 4.44; Ir 4.08 -0.78 -4.44; Ir 2.72 -3.14 4.44; Ir 2.72 -3.14 -4.44; Ir 1.36 3.92 -4.44; Ir -1.36 3.92 -4.44; Ir -2.72 -3.14 -4.44; Ir -4.08 -0.78 -4.44; Ir 1.36 3.92 4.44; Ir -2.72 -3.14 4.44; Ir -4.08 -0.78 4.44; Ir 0.00 0.00 -6.66; Ir 0.00 0.00 6.66; Ir 2.72 0.00 -6.66; Ir 1.36 -2.35 -6.66; Ir 1.36 2.35 -6.66; Ir -1.36 -2.35 -6.66; Ir 2.72 0.00 6.66; Ir 1.36 -2.35 6.66; Ir -1.36 2.35 -6.66; Ir -2.72 0.00 -6.66; Ir 1.36 2.35 6.66; Ir -1.36 -2.35 6.66; Ir -1.36 2.35 6.66; Ir -2.72 0.00 6.66; Ir 6.80 -0.78 4.44; Ir 4.08 -2.35 -6.66; Ir 4.08 -2.35 6.66; Ir -4.08 -2.35 -6.66; Ir -4.08 -2.35 6.66; Ir 5.44 0.00 -6.66; Ir 5.44 0.00 6.66; Ir -5.44 0.00 -6.66; Ir -5.44 0.00 6.66; Ir 1.36 0.79 -8.88; Ir 0.00 -1.57 -8.88; Ir -1.36 0.79 -8.88; Ir 1.36 0.79 8.88; Ir 0.00 -1.57 8.88; Ir -1.36 0.79 8.88; Ir 2.72 -1.57 -8.88; Ir 2.72 -1.57 8.88; Ir 0.00 3.14 -8.88; Ir -2.72 -1.57 -8.88; Ir 0.00 3.14 8.88; Ir -2.72 -1.57 8.88; Ir 4.08 0.79 -8.88; Ir 1.36 -3.92 -8.88; Ir 2.72 3.14 -8.88; Ir 4.08 0.79 8.88; Ir 1.36 -3.92 8.88; Ir 2.72 3.14 8.88; Ir -4.08 0.79 -8.88; Ir -4.08 0.79 8.88; Ir 8.16 0.00 -6.66; Ir 8.16 0.00 6.66; Ir 5.44 -1.57 -8.88; Ir 5.44 -1.57 8.88; Ir 1.36 -0.78 -11.09; Ir -1.36 -0.78 -11.09; Ir 0.00 1.57 -11.09; Ir 1.36 -0.78 11.09; Ir -1.36 -0.78 11.09; Ir 0.00 1.57 11.09; Ir 6.79 0.79 -8.88; Ir 6.80 0.79 8.88; Ir 2.72 1.57 -11.09; Ir 0.00 -3.14 -11.09; Ir -2.72 1.57 -11.09; Ir 2.72 1.57 11.09; Ir 0.00 -3.14 11.09; Ir -2.72 1.57 11.09; Ir 4.08 -0.78 -11.09; Ir 2.72 -3.14 -11.09; Ir 4.08 -0.78 11.09; Ir 1.36 3.93 -11.09; Ir 2.72 -3.14 11.09; Ir -4.08 -0.78 -11.09; Ir 1.36 3.93 11.09; Ir -4.08 -0.78 11.09; Ir 5.44 1.57 -11.09; Ir 5.43 1.57 11.09; Ir 6.80 -0.78 -11.09; Ir 6.79 -0.78 11.09; Ir 0.00 0.00 -13.32; Ir 1.36 -2.35 -13.32; Ir 2.72 0.00 -13.32; Ir -1.36 -2.35 -13.32; Ir 1.36 2.36 -13.32; Ir -2.72 0.00 -13.32; Ir -1.36 2.36 -13.32; Ir 4.08 -2.35 -13.32; Ir -4.08 -2.35 -13.32; Ir 5.43 0.00 -13.32; Ir -5.44 0.00 -13.32; Ir 8.15 0.00 -13.32"}, "run_times": ["relaxations with the learned potential PET-MAD, which propose the guest's sites, 3 runs (108 to 144 atoms): 173 to 188 s each on 16 vCPUs (AMD EPYC).", "r²SCAN relaxation, 4 runs (108 to 109 atoms): 135 to 591 s each on 8 vCPUs (AMD EPYC).", "r²SCAN single point, with a search for lower electronic states, in the DFT code, 4 runs (108 to 144 atoms): 302 to 6,956 s each on 16 vCPUs (AMD EPYC, Intel Xeon).", "r²SCAN single point, with a search for lower electronic states, in the DFT code, 2 runs (108 to 144 atoms): 52 to 113 s each on one H200.", "PBEsol stresses of the perfect crystal, for its lattice, in the DFT code (1 atoms): 5 s on 16 vCPUs (AMD EPYC).", "PBEsol single point, with a search for lower electronic states, in the DFT code, 2 runs (108 atoms): 196 to 259 s each on 8 vCPUs (AMD EPYC).", "RPBE stresses of the perfect crystal, for its lattice, in the DFT code (1 atoms): 5 s on 16 vCPUs (AMD EPYC).", "RPBE single point, with a search for lower electronic states, in the DFT code, 2 runs (108 atoms): 175 to 401 s each on 8 vCPUs (AMD EPYC).", "r²SCAN relaxation, 8 runs (144 atoms): 191 to 669 s each on 16 vCPUs (AMD EPYC, Intel Xeon 6975P-C).", "PBEsol single point, with a search for lower electronic states, in the DFT code, 3 runs (144 atoms): 672 to 928 s each on 16 vCPUs (AMD EPYC, Intel Xeon, Intel Xeon Platinum 8488C).", "RPBE single point, with a search for lower electronic states, in the DFT code, 5 runs (144 atoms): 725 to 3,105 s each on 16 vCPUs (Intel Xeon, Intel Xeon 6975P-C, Intel Xeon Platinum 8488C).", "r²SCAN single point, with a search for lower electronic states, in the DFT code, 2 runs (144 atoms): 138 to 152 s each on one H100.", "PBEsol single point, with a search for lower electronic states, in the DFT code, 2 runs (144 atoms): 42 to 49 s each on one H100."]}